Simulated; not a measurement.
{"series": "Paramagnetic defects on a site of Si in hafnon, HfSiO₄, at the charge 0", "what_changes": "what is there (a small v is a vacancy)", "about": "These values are gathered from the members' own records, and the series may have further members that aren't given here. A pair of members is compared in the methods that have both. The methods disagree on it if two put it in opposite orders, each by more than any stated margin, and it's otherwise too close to tell if one is within that margin. Signs are counted likewise. A percentage is null where the mean size is within the margin. Agreement between methods doesn't show that they're right.", "quantities": [{"quantity": "the principal hyperfine coupling of ¹⁷⁷Hf, for the shell and along the axis where it's largest in HSE06, in MHz", "methods_and_checks": ["These are calculated by DFT in VASP, in HSE06, a dielectric-dependent PBE0, r²SCAN and PBEsol, all at HSE06's static structure, with no spin–orbit coupling. Even in the hybrids, a small isotropic part can be off by tens of per cent or more for that reason, as each record's tests on radicals show. Each cell has one k-point. For the same spin density a coupling goes as 1/S. Against measured couplings, HSE06's median error in size was 7% for nuclei other than transition-metal guests' own, which passed our check, and 39% for those, which missed it: d³ and d⁵ ions were too small, and the d⁷ and d⁸ ions of Co, Ni and Cu too large."], "members": [{"member": "Al_Si, S = 1/2", "note": "perhaps not the lowest state", "HSE06": -16.0, "DD-PBE0": -16.3, "r²SCAN": -14.6, "PBEsol": -10.7}, {"member": "B_Si, S = 1/2", "HSE06": -12.6, "DD-PBE0": -12.8, "r²SCAN": -12.3, "PBEsol": -9.66}, {"member": "P_Si, S = 1/2", "note": "never the lowest charge", "HSE06": -6.88, "DD-PBE0": -6.83, "r²SCAN": -8.49, "PBEsol": -6.46}, {"member": "v_Si, S = 1", "note": "perhaps not the lowest state", "HSE06": 8.24, "DD-PBE0": 8.18, "r²SCAN": 8.3, "PBEsol": 10.2}], "agreement": {"margin": 1.0, "all methods": {"on_each_member's_sign": {"agree": 4, "disagree": 0}, "on_each_pair's_order": {"agree": 6, "disagree": 0}}, "DD-PBE0 against HSE06": {"on_each_member's_sign": {"agree": 4, "disagree": 0}, "on_each_pair's_order": {"agree": 6, "disagree": 0}, "mean_difference": -0.128, "mean_absolute_difference_as_percent_of_the_mean_size": 1.4, "mean_absolute_difference_in_changes_between_members_as_percent_of_their_mean_size": 1.5}, "r²SCAN against HSE06": {"on_each_member's_sign": {"agree": 4, "disagree": 0}, "on_each_pair's_order": {"agree": 6, "disagree": 0}, "mean_difference": 0.0375, "mean_absolute_difference_as_percent_of_the_mean_size": 7.7, "mean_absolute_difference_in_changes_between_members_as_percent_of_their_mean_size": 11.8}, "PBEsol against HSE06": {"on_each_member's_sign": {"agree": 4, "disagree": 0}, "on_each_pair's_order": {"agree": 6, "disagree": 0}, "mean_difference": 2.65, "mean_absolute_difference_as_percent_of_the_mean_size": 24.3, "mean_absolute_difference_in_changes_between_members_as_percent_of_their_mean_size": 19.9}}}, {"quantity": "the principal hyperfine coupling of ¹⁷O, for the shell and along the axis where it's largest in HSE06, in MHz", "methods_and_checks": ["These are calculated by DFT in VASP, in HSE06, a dielectric-dependent PBE0, r²SCAN and PBEsol, all at HSE06's static structure, with no spin–orbit coupling. Even in the hybrids, a small isotropic part can be off by tens of per cent or more for that reason, as each record's tests on radicals show. Each cell has one k-point. For the same spin density a coupling goes as 1/S. Against measured couplings, HSE06's median error in size was 7% for nuclei other than transition-metal guests' own, which passed our check, and 39% for those, which missed it: d³ and d⁵ ions were too small, and the d⁷ and d⁸ ions of Co, Ni and Cu too large."], "members": [{"member": "Al_Si, S = 1/2", "note": "perhaps not the lowest state", "HSE06": -298.0, "DD-PBE0": -304.0, "r²SCAN": -283.0, "PBEsol": -158.0}, {"member": "B_Si, S = 1/2", "HSE06": -309.0, "DD-PBE0": -315.0, "r²SCAN": -319.0, "PBEsol": -192.0}, {"member": "P_Si, S = 1/2", "note": "never the lowest charge", "HSE06": -204.0, "DD-PBE0": -206.0, "r²SCAN": -208.0, "PBEsol": -186.0}, {"member": "v_Si, S = 1", "note": "perhaps not the lowest state", "HSE06": -102.0, "DD-PBE0": -104.0, "PBEsol": -69.2}]}, {"quantity": "the principal hyperfine coupling of ²⁹Si, for the shell and along the axis where it's largest in HSE06, in MHz", "methods_and_checks": ["These are calculated by DFT in VASP, in HSE06, a dielectric-dependent PBE0, r²SCAN and PBEsol, all at HSE06's static structure, with no spin–orbit coupling. Even in the hybrids, a small isotropic part can be off by tens of per cent or more for that reason, as each record's tests on radicals show. Each cell has one k-point. For the same spin density a coupling goes as 1/S. Against measured couplings, HSE06's median error in size was 7% for nuclei other than transition-metal guests' own, which passed our check, and 39% for those, which missed it: d³ and d⁵ ions were too small, and the d⁷ and d⁸ ions of Co, Ni and Cu too large."], "members": [{"member": "Al_Si, S = 1/2", "note": "perhaps not the lowest state", "HSE06": 2.0, "DD-PBE0": 1.91, "r²SCAN": 3.33, "PBEsol": 3.43}, {"member": "B_Si, S = 1/2", "HSE06": 1.29, "DD-PBE0": 1.24, "r²SCAN": 1.82, "PBEsol": 2.05}, {"member": "P_Si, S = 1/2", "note": "never the lowest charge", "HSE06": -1.95, "DD-PBE0": -1.89, "r²SCAN": -2.1, "PBEsol": -2.48}, {"member": "v_Si, S = 1", "note": "perhaps not the lowest state", "HSE06": 0.84, "DD-PBE0": 0.82, "r²SCAN": 0.98, "PBEsol": 0.99}], "agreement": {"margin": 1.0, "all methods": {"on_each_member's_sign": {"agree": 3, "disagree": 0, "too_close_to_tell": 1}, "on_each_pair's_order": {"agree": 4, "disagree": 0, "too_close_to_tell": 2}}, "DD-PBE0 against HSE06": {"on_each_member's_sign": {"agree": 3, "disagree": 0, "too_close_to_tell": 1}, "on_each_pair's_order": {"agree": 4, "disagree": 0, "too_close_to_tell": 2}, "mean_difference": -0.025, "mean_absolute_difference_as_percent_of_the_mean_size": 3.6, "mean_absolute_difference_in_changes_between_members_as_percent_of_their_mean_size": 3.9}, "r²SCAN against HSE06": {"on_each_member's_sign": {"agree": 3, "disagree": 0, "too_close_to_tell": 1}, "on_each_pair's_order": {"agree": 4, "disagree": 0, "too_close_to_tell": 2}, "mean_difference": 0.463, "mean_absolute_difference_as_percent_of_the_mean_size": 35.4, "mean_absolute_difference_in_changes_between_members_as_percent_of_their_mean_size": 39.3}, "PBEsol against HSE06": {"on_each_member's_sign": {"agree": 3, "disagree": 0, "too_close_to_tell": 1}, "on_each_pair's_order": {"agree": 4, "disagree": 0, "too_close_to_tell": 2}, "mean_difference": 0.453, "mean_absolute_difference_as_percent_of_the_mean_size": 47.2, "mean_absolute_difference_in_changes_between_members_as_percent_of_their_mean_size": 52.8}}}]}